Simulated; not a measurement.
{"series": "added H, on bare TiN(100)", "what_changes": "the coverage", "about": "These values are gathered from the members' own records, and the series may have further members that aren't given here. A pair of members is compared in the methods that have both. The methods disagree on it if two put it in opposite orders, each by more than any stated margin, and it's otherwise too close to tell if one is within that margin. Signs are counted likewise. A percentage is null where the mean size is within the margin. Agreement between methods doesn't show that they're right.", "quantities": [{"quantity": "the mean energy of 1/2 H₂(g) → H(surface), in eV", "methods_and_checks": ["r²SCAN+rVV10, on the lowest structures that a search on learned potentials and DFT's relaxations found. A mean or a change counts from the starting surface. RPBE and rev-vdW-DF2 are single points on the r²SCAN+rVV10 structures and lattice, and of those only rev-vdW-DF2 has dispersion. The cell keeps the untreated lattice, so a modified layer can be strained. Energies have no zero-point, thermal or spin–orbit terms, and none is a barrier. These values haven't been checked against measurements."], "members": [{"member": "1.4 per nm², or 1/8 for each (1×1) cell of the unreconstructed face", "note": "The added atoms lie on the surface, and break none of its back bonds.", "r²SCAN+rVV10": 0.11, "RPBE": 0.33, "rev-vdW-DF2": 0.26}, {"member": "2.8 per nm², or 1/4 for each (1×1) cell of the unreconstructed face", "note": "The added atoms lie on the surface, and break none of its back bonds.", "r²SCAN+rVV10": 0.16, "RPBE": 0.38, "rev-vdW-DF2": 0.31}, {"member": "5.6 per nm², or 1/2 for each (1×1) cell of the unreconstructed face", "note": "Back bonds broken in the cell: 3. Added atoms that lie beneath a neighbour, other than H on N, O or a halogen: 0.", "r²SCAN+rVV10": 0.12, "RPBE": 0.22, "rev-vdW-DF2": 0.16}, {"member": "8.4 per nm², or 3/4 for each (1×1) cell of the unreconstructed face", "note": "Back bonds broken in the cell: 4. Added atoms that lie beneath a neighbour, other than H on N, O or a halogen: 0. Formed, and still on the surface: 1 NH₃ (1 bonded to an atom of the surface).", "r²SCAN+rVV10": 0.02, "RPBE": 0.12, "rev-vdW-DF2": 0.06}, {"member": "11.2 per nm², or 1 for each (1×1) cell of the unreconstructed face", "note": "Back bonds broken in the cell: 7. Added atoms that lie beneath a neighbour, other than H on N, O or a halogen: 0. Formed, and still on the surface: 1 NH₃ (1 bonded to an atom of the surface).", "r²SCAN+rVV10": 0.06, "RPBE": 0.13, "rev-vdW-DF2": 0.08}, {"member": "16.8 per nm², or 3/2 for each (1×1) cell of the unreconstructed face", "note": "Back bonds broken in the cell: 8. Added atoms that lie beneath a neighbour, other than H on N, O or a halogen: 0. Formed, and still on the surface: 2 NH₃ (2 bonded to an atom of the surface).", "r²SCAN+rVV10": 0.01, "RPBE": 0.12, "rev-vdW-DF2": 0.05}, {"member": "22.4 per nm², or 2 for each (1×1) cell of the unreconstructed face", "note": "Back bonds broken in the cell: 12. Added atoms that lie beneath a neighbour, other than H on N, O or a halogen: 0. Formed, and still on the surface: 3 NH₃ (3 bonded to an atom of the surface).", "r²SCAN+rVV10": 0.03, "RPBE": 0.12, "rev-vdW-DF2": 0.06}], "agreement": {"margin": 0.03, "all methods": {"on_each_member's_sign": {"agree": 4, "disagree": 0, "too_close_to_tell": 3}, "on_each_pair's_order": {"agree": 14, "disagree": 0, "too_close_to_tell": 7}}, "RPBE against r²SCAN+rVV10": {"on_each_member's_sign": {"agree": 4, "disagree": 0, "too_close_to_tell": 3}, "on_each_pair's_order": {"agree": 14, "disagree": 0, "too_close_to_tell": 7}, "mean_difference": 0.13, "mean_absolute_difference_as_percent_of_the_mean_size": 178.4, "mean_absolute_difference_in_changes_between_members_as_percent_of_their_mean_size": 98.6}, "rev-vdW-DF2 against r²SCAN+rVV10": {"on_each_member's_sign": {"agree": 4, "disagree": 0, "too_close_to_tell": 3}, "on_each_pair's_order": {"agree": 14, "disagree": 0, "too_close_to_tell": 7}, "mean_difference": 0.0671, "mean_absolute_difference_as_percent_of_the_mean_size": 92.2, "mean_absolute_difference_in_changes_between_members_as_percent_of_their_mean_size": 86.3}}}, {"quantity": "the change of the work function, in eV", "methods_and_checks": [{"for": ["1.4 per nm², or 1/8 for each (1×1) cell of the unreconstructed face", "2.8 per nm², or 1/4 for each (1×1) cell of the unreconstructed face"], "about": "r²SCAN+rVV10, on the lowest structures that a search on learned potentials and DFT's relaxations found. A mean or a change counts from the starting surface. RPBE and rev-vdW-DF2 are single points on the r²SCAN+rVV10 structures and lattice, and of those only rev-vdW-DF2 has dispersion. The cell keeps the untreated lattice, so a modified layer can be strained. Energies have no zero-point, thermal or spin–orbit terms, and none is a barrier. These values haven't been checked against measurements."}, {"for": ["5.6 per nm², or 1/2 for each (1×1) cell of the unreconstructed face", "8.4 per nm², or 3/4 for each (1×1) cell of the unreconstructed face", "11.2 per nm², or 1 for each (1×1) cell of the unreconstructed face", "16.8 per nm², or 3/2 for each (1×1) cell of the unreconstructed face", "22.4 per nm², or 2 for each (1×1) cell of the unreconstructed face"], "about": "r²SCAN+rVV10, on the lowest structures that a search on learned potentials and DFT's relaxations found. A mean or a change counts from the starting surface. RPBE and rev-vdW-DF2 are single points on the r²SCAN+rVV10 structures and lattice, and of those only rev-vdW-DF2 has dispersion. The cell keeps the untreated lattice, so a modified layer can be strained. Energies have no zero-point, thermal or spin–orbit terms, and none is a barrier. These values haven't been checked against measurements. A rebuilt layer's shift of levels depends on the structure that its search ended in, which all the methods share. In 76 such layers a second search moved it by a mean 22% (0.24 eV) in r²SCAN+rVV10, and by up to 2 eV, with a change of sign. It moved 78 plain overlayers' shifts by a mean 4%, and seven of those by 0.05 to 0.5 eV."}], "members": [{"member": "1.4 per nm², or 1/8 for each (1×1) cell of the unreconstructed face", "r²SCAN+rVV10": 0.84, "RPBE": 0.85, "rev-vdW-DF2": 0.77}, {"member": "2.8 per nm², or 1/4 for each (1×1) cell of the unreconstructed face", "r²SCAN+rVV10": 1.63, "RPBE": 1.66, "rev-vdW-DF2": 1.52}, {"member": "5.6 per nm², or 1/2 for each (1×1) cell of the unreconstructed face", "r²SCAN+rVV10": 0.55, "RPBE": 0.58, "rev-vdW-DF2": 0.48}, {"member": "8.4 per nm², or 3/4 for each (1×1) cell of the unreconstructed face", "r²SCAN+rVV10": 0.56, "RPBE": 0.62, "rev-vdW-DF2": 0.48}, {"member": "11.2 per nm², or 1 for each (1×1) cell of the unreconstructed face", "r²SCAN+rVV10": -0.26, "RPBE": -0.2, "rev-vdW-DF2": -0.31}, {"member": "16.8 per nm², or 3/2 for each (1×1) cell of the unreconstructed face", "r²SCAN+rVV10": 0.65, "RPBE": 0.73, "rev-vdW-DF2": 0.54}, {"member": "22.4 per nm², or 2 for each (1×1) cell of the unreconstructed face", "r²SCAN+rVV10": -0.32, "RPBE": -0.22, "rev-vdW-DF2": -0.4}], "agreement": {"margin": 0.03, "all methods": {"on_each_member's_sign": {"agree": 7, "disagree": 0}, "on_each_pair's_order": {"agree": 19, "disagree": 0, "too_close_to_tell": 2}}, "RPBE against r²SCAN+rVV10": {"on_each_member's_sign": {"agree": 7, "disagree": 0}, "on_each_pair's_order": {"agree": 19, "disagree": 0, "too_close_to_tell": 2}, "mean_difference": 0.0529, "mean_absolute_difference_as_percent_of_the_mean_size": 7.7, "mean_absolute_difference_in_changes_between_members_as_percent_of_their_mean_size": 4.9}, "rev-vdW-DF2 against r²SCAN+rVV10": {"on_each_member's_sign": {"agree": 7, "disagree": 0}, "on_each_pair's_order": {"agree": 20, "disagree": 0, "too_close_to_tell": 1}, "mean_difference": -0.0814, "mean_absolute_difference_as_percent_of_the_mean_size": 11.9, "mean_absolute_difference_in_changes_between_members_as_percent_of_their_mean_size": 3.3}}}, {"quantity": "the energy to take off TiH(g), in eV", "methods_and_checks": ["r²SCAN+rVV10. Each value is one local removal from the lowest structure that a search found, with ligands from within 5 Å. What stays behind was only relaxed, so a value is an upper bound, and can jump by several eV between members with the atom that was within reach and how well its hole heals. All the methods share those structures, so their agreement doesn't make such a jump a trend in etching. None has been checked against a measurement. RPBE and rev-vdW-DF2 are single points on the r²SCAN+rVV10 structures and lattice, and of those only rev-vdW-DF2 has dispersion. The cell keeps the untreated lattice, so a modified layer can be strained. Energies have no zero-point, thermal or spin–orbit terms, and none is a barrier."], "members": [{"member": "1.4 per nm², or 1/8 for each (1×1) cell of the unreconstructed face", "note": "Bonds cut: 5 Ti–N. It had 1 of its 1 ligand already.", "r²SCAN+rVV10": 8.02, "RPBE": 7.24, "rev-vdW-DF2": 8.37}, {"member": "2.8 per nm², or 1/4 for each (1×1) cell of the unreconstructed face", "note": "Bonds cut: 5 Ti–N. It had 1 of its 1 ligand already.", "r²SCAN+rVV10": 7.97, "RPBE": 7.17, "rev-vdW-DF2": 8.32}, {"member": "5.6 per nm², or 1/2 for each (1×1) cell of the unreconstructed face", "note": "Bonds cut: 4 Ti–N and 1 Ti–H. It had 1 of its 1 ligand already.", "r²SCAN+rVV10": 7.39, "RPBE": 6.59, "rev-vdW-DF2": 7.78}, {"member": "8.4 per nm², or 3/4 for each (1×1) cell of the unreconstructed face", "note": "Bonds cut: 4 Ti–N and 1 Ti–H. It had 1 of its 1 ligand already.", "r²SCAN+rVV10": 7.5, "RPBE": 6.7, "rev-vdW-DF2": 7.88}, {"member": "11.2 per nm², or 1 for each (1×1) cell of the unreconstructed face", "note": "Bonds cut: 4 Ti–N and 1 Ti–H. It had 1 of its 1 ligand already.", "r²SCAN+rVV10": 7.5, "RPBE": 6.64, "rev-vdW-DF2": 7.85}, {"member": "16.8 per nm², or 3/2 for each (1×1) cell of the unreconstructed face", "note": "Bonds cut: 3 Ti–N, 3 Ti–H and 1 Ti–Ti. It had 1 of its 1 ligand already.", "r²SCAN+rVV10": 7.09, "RPBE": 6.24, "rev-vdW-DF2": 7.41}, {"member": "22.4 per nm², or 2 for each (1×1) cell of the unreconstructed face", "note": "Bonds cut: 3 Ti–N, 3 Ti–H and 1 Ti–Ti. It had 1 of its 1 ligand already.", "r²SCAN+rVV10": 6.73, "RPBE": 5.94, "rev-vdW-DF2": 7.14}], "agreement": {"margin": 0.03, "all methods": {"on_each_member's_sign": {"agree": 7, "disagree": 0}, "on_each_pair's_order": {"agree": 20, "disagree": 0, "too_close_to_tell": 1}}, "RPBE against r²SCAN+rVV10": {"on_each_member's_sign": {"agree": 7, "disagree": 0}, "on_each_pair's_order": {"agree": 20, "disagree": 0, "too_close_to_tell": 1}, "mean_difference": -0.811, "mean_absolute_difference_as_percent_of_the_mean_size": 10.9, "mean_absolute_difference_in_changes_between_members_as_percent_of_their_mean_size": 6.3}, "rev-vdW-DF2 against r²SCAN+rVV10": {"on_each_member's_sign": {"agree": 7, "disagree": 0}, "on_each_pair's_order": {"agree": 20, "disagree": 0, "too_close_to_tell": 1}, "mean_difference": 0.364, "mean_absolute_difference_as_percent_of_the_mean_size": 4.9, "mean_absolute_difference_in_changes_between_members_as_percent_of_their_mean_size": 6.6}}}, {"quantity": "the energy to take off NH₃(g), in eV", "methods_and_checks": ["r²SCAN+rVV10. Each value is one local removal from the lowest structure that a search found, with ligands from within 5 Å. What stays behind was only relaxed, so a value is an upper bound, and can jump by several eV between members with the atom that was within reach and how well its hole heals. All the methods share those structures, so their agreement doesn't make such a jump a trend in etching. None has been checked against a measurement. RPBE and rev-vdW-DF2 are single points on the r²SCAN+rVV10 structures and lattice, and of those only rev-vdW-DF2 has dispersion. The cell keeps the untreated lattice, so a modified layer can be strained. Energies have no zero-point, thermal or spin–orbit terms, and none is a barrier."], "members": [{"member": "5.6 per nm², or 1/2 for each (1×1) cell of the unreconstructed face", "note": "Bonds cut: 2 Ti–N and 1 Ti–H. It had 2 of its 3 ligands, and took 1 from other atoms.", "r²SCAN+rVV10": 1.1, "RPBE": 0.19, "rev-vdW-DF2": 0.78}, {"member": "8.4 per nm², or 3/4 for each (1×1) cell of the unreconstructed face", "note": "Bonds cut: 1 Ti–N. It had 3 of its 3 ligands already.", "r²SCAN+rVV10": 1.49, "RPBE": 0.87, "rev-vdW-DF2": 1.38}, {"member": "11.2 per nm², or 1 for each (1×1) cell of the unreconstructed face", "note": "Bonds cut: 1 Ti–N. It had 3 of its 3 ligands already.", "r²SCAN+rVV10": 1.19, "RPBE": 0.55, "rev-vdW-DF2": 1.08}, {"member": "16.8 per nm², or 3/2 for each (1×1) cell of the unreconstructed face", "note": "Bonds cut: 1 Ti–N. It had 3 of its 3 ligands already.", "r²SCAN+rVV10": 1.54, "RPBE": 0.85, "rev-vdW-DF2": 1.39}, {"member": "22.4 per nm², or 2 for each (1×1) cell of the unreconstructed face", "note": "Bonds cut: 1 Ti–N. It had 3 of its 3 ligands already.", "r²SCAN+rVV10": 1.19, "RPBE": 0.54, "rev-vdW-DF2": 1.08}], "agreement": {"margin": 0.03, "all methods": {"on_each_member's_sign": {"agree": 5, "disagree": 0}, "on_each_pair's_order": {"agree": 8, "disagree": 0, "too_close_to_tell": 2}}, "RPBE against r²SCAN+rVV10": {"on_each_member's_sign": {"agree": 5, "disagree": 0}, "on_each_pair's_order": {"agree": 8, "disagree": 0, "too_close_to_tell": 2}, "mean_difference": -0.702, "mean_absolute_difference_as_percent_of_the_mean_size": 53.9, "mean_absolute_difference_in_changes_between_members_as_percent_of_their_mean_size": 53.4}, "rev-vdW-DF2 against r²SCAN+rVV10": {"on_each_member's_sign": {"agree": 5, "disagree": 0}, "on_each_pair's_order": {"agree": 8, "disagree": 0, "too_close_to_tell": 2}, "mean_difference": -0.16, "mean_absolute_difference_as_percent_of_the_mean_size": 12.3, "mean_absolute_difference_in_changes_between_members_as_percent_of_their_mean_size": 39.0}}}]}